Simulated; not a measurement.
{"material": "I-42d CdGeAs₂(110) on Cmc2₁ BaMgF₄(010)", "family": "junctions of semiconductors and insulators", "design": {"substrate": "BaMgF4", "film": "CdGeAs2", "fit": 1}, "method": "One abrupt interface between two stoichiometric slabs in vacuum, at 0 K, with the film strained to the substrate. Indices are on the axes of each space group's standard setting. Each crystal was relaxed beforehand in r²SCAN+rVV10 in VASP. The learned potential PET-MAD ranked its faces and endings, and with D3 chose the arrangement, and but for magnetic metals and some other magnets set the film's thinning and inner displacements and each slab's far face, which DFT holds as they are. r²SCAN+rVV10 in our DFT code (PAW, 480 eV, dipole correction) relaxed up to 6 Å on each side of the interface, and the same atoms of each slab alone, for up to three pairs of endings. The values are those of the pair with the highest work of separation less the cost of its two cuts, which is the potential's less what the bare slabs gain in DFT. Band edges are those of the unstrained bulk crystals in HSE06, plus any spin–orbit shift from r²SCAN in VASP, lined up by the atoms' potentials in each slab's middle, and followed to the interface along any field there.", "check_against_measurements": {"summary": "The valence offsets were compared with published measurements on 103 pairs, whatever face was measured, and the conduction offsets on 40, many of them derived from measured gaps. They were 0.91 and 0.93 eV off (root mean square). Half of the valence offsets were within 0.38 eV, but 19 missed by over 1 eV, and the worst by 3.9 eV. Sorted afterwards, those with a face that is said to be made neutral by a partly filled plane, or with a warning of a field, did no better than predicting no change, and those with a gap of over 6 eV were about 1.2 eV off. The work and the dipole are unchecked. About a fifth of the library was added after this comparison: most of its magnets, ordered alloys and semimetals, every crystal of over 24 atoms, and those with Pr, Nd or a noble gas.", "properties": {"valence offset": {"bar": "missed, with a mean error in a change of 0.92 eV, against a bar of 0.35 and 1.76 for predicting no change", "least_change_taken_as_resolved": "0.95 eV"}, "conduction offset": {"bar": "missed, with a mean error in a change of 0.70 eV, against a bar of 0.35 and 1.42 for predicting no change", "least_change_taken_as_resolved": "0.95 eV"}}}, "known_limit": "Our DFT code often warns that a k-mesh, which is shifted off Γ, lacks the crystal's symmetry. For 107 bulk crystals with that warning, the HSE06 gaps were within 0.1 eV of VASP's. Its effect on the slabs is untested.", "warnings": ["Nothing tests how far the two crystals would react in time, or whether this interface could be grown. Other faces, endings or oxygen contents can give very different values."], "substrate": {"formula": "BaMgF4", "space_group": "Cmc2_1", "lattice_lengths_A": [4.108, 14.245, 5.765], "face": "(010)", "cells_in_the_ending": 1, "outer_planes_before_relaxing": "F, F at 0.4 Å, Ba at 0.7 Å, MgF at 1.6 Å", "on_the_relaxed_bare_face": "each element's outermost atom lies at a depth of 0.0 Å for F, 0.9 Å for Ba and 1.4 Å for Mg", "hse06_gap_eV": 9.46, "r2scan_rvv10_gap_without_spin_orbit_coupling_eV": 8.11, "spin_orbit_coupling_included": true, "bare_ionisation_energy_eV": 10.08, "bare_electron_affinity_eV": 0.62}, "film": {"formula": "CdGeAs2", "space_group": "I-42d", "lattice_lengths_A": [5.96, 5.96, 11.266], "face": "(110)", "cells_in_the_ending": 1, "outer_planes_before_relaxing": "CdGeAs₂, CdGeAs₂ at 2.2 Å", "on_the_relaxed_bare_face": "each element's outermost atom lies at a depth of 0.0 Å for As, 0.9 Å for Cd and 1.0 Å for Ge", "note": "The lattice lengths are the unstrained crystal's, and the bare levels the strained film's.", "hse06_gap_eV": 0.45, "r2scan_rvv10_gap_without_spin_orbit_coupling_eV": 0.15, "spin_orbit_coupling_included": true, "bare_ionisation_energy_eV": 5.08, "bare_electron_affinity_eV": 4.62}, "fit": "1 cell of CdGeAs₂(110) on 2 of BaMgF₄(010), with [1-1-1] along [10-1], in 47.4 Å² and 116 atoms; the film is strained by +2.3% and −2.5% in the plane and −0.3% along its normal", "values": {"valence_offset_eV": 5.51, "conduction_offset_eV": -3.5, "work_of_separation_J_per_m2": 0.45, "shortest_distance_across_A": 2.44, "interface_dipole_eV": 0.51, "alignment": "straddling (type I), with the lower conduction edge in CdGeAs₂ and the higher valence edge in CdGeAs₂"}, "standard_errors": {}, "definitions": {"valence_offset_eV": "The film's valence edge less the substrate's.", "conduction_offset_eV": "The film's conduction edge less the substrate's.", "work_of_separation_J_per_m2": "The energy to part the interface into two relaxed slabs, with the film still strained.", "shortest_distance_across_A": "The shortest distance between an atom of the substrate and one of the film.", "interface_dipole_eV": "How far joining raises the film's levels against the substrate's, from where a common vacuum level puts them."}, "search": ["the learned potential PET-MAD, with D3's dispersion, relaxed 32 placings, and has a work of separation of 0.48 J/m² for this one", "BaMgF₄ ends, before relaxing and in one cell of its face, in F, F at 0.4 Å, Ba at 0.7 Å, MgF at 1.6 Å", "CdGeAs₂ ends, before relaxing and in one cell of its face, in CdGeAs₂, CdGeAs₂ at 2.2 Å"], "other_endings": [], "bonding": "shortest distance across 2.44 Å (Cd–F, the film's atom first); contacts within 1.17 times their covalent radii and 0.7 Å of both atoms' shortest: As–Ba 4.2 per nm² at 3.37–3.46 Å", "structure": {"cell_A": [[4.108, 5.765, 0.0], [-4.108, 5.765, 0.0], [0.0, 0.0, 57.6]], "symbols": "F F Ba Mg F F F F Mg Ba F F F F Ba Mg F F F F Mg Ba F F F F Ba Mg F F F F Mg Ba F F F F Ba Mg F F F F Mg Ba F F F F Ba Mg F F F F Mg Ba F F F F Ba Mg F F F F Mg Ba F F As Cd Ge As As Cd Ge As As Cd Ge As As Cd Ge As As Cd Ge As As Cd Ge As As Cd Ge As As Cd Ge As As Cd Ge As As Cd Ge As As Cd Ge As", "substrate_atoms": 72, "positions_from_the_learned_potential_A": [[2.05, 4.31, 7.12], [-2.05, 7.2, 7.5], [-0.0, 2.89, 7.99], [2.06, 5.61, 8.57], [-0.0, 5.57, 8.74], [2.05, 3.89, 9.65], [-2.05, 6.73, 10.2], [0.0, 2.66, 11.03], [-2.05, 8.46, 11.17], [0.0, 5.75, 12.0], [2.05, 4.2, 12.36], [-2.05, 7.28, 12.72], [0.0, 4.4, 14.25], [-0.0, 7.08, 14.61], [-2.05, 8.63, 14.97], [0.0, 5.57, 15.8], [2.05, 5.54, 15.92], [0.0, 3.82, 16.73], [0.0, 0.94, 17.36], [-2.05, 8.42, 18.17], [0.0, 2.69, 18.29], [2.05, 5.75, 19.12], [0.0, 4.2, 19.48], [-0.0, 7.28, 19.85], [2.05, 4.4, 21.37], [-2.05, 7.08, 21.74], [0.0, 2.89, 22.03], [2.08, 5.57, 22.94], [0.0, 5.6, 23.11], [1.99, 3.81, 23.86], [-2.14, 6.72, 24.51], [0.01, 8.32, 25.23], [-2.0, 8.48, 25.48], [0.01, 0.16, 26.37], [2.16, 4.34, 26.48], [-1.89, 7.27, 27.05], [-2.05, 4.31, 7.12], [2.05, 7.2, 7.5], [-0.0, 8.66, 7.99], [-2.05, 5.61, 8.57], [-0.0, 11.34, 8.74], [-2.05, 3.89, 9.65], [2.05, 6.73, 10.2], [0.0, 8.43, 11.03], [2.06, 8.46, 11.17], [0.0, 11.52, 12.0], [-2.05, 4.2, 12.36], [2.05, 7.28, 12.72], [0.0, 10.16, 14.25], [-0.0, 1.32, 14.61], [2.05, 8.63, 14.97], [0.0, 11.33, 15.8], [-2.05, 5.54, 15.92], [0.0, 9.58, 16.73], [0.0, 6.7, 17.36], [2.05, 8.42, 18.17], [0.0, 8.45, 18.29], [-2.05, 5.75, 19.12], [0.0, 9.96, 19.48], [-0.0, 1.51, 19.85], [-2.05, 4.4, 21.37], [2.05, 7.08, 21.74], [-0.0, 8.63, 22.06], [-2.09, 5.57, 22.93], [-0.01, 11.27, 23.05], [-1.99, 3.78, 23.82], [2.13, 6.7, 24.58], [-0.01, 2.71, 25.48], [2.0, 8.48, 25.46], [-0.01, 5.62, 25.98], [-2.17, 4.35, 26.39], [1.91, 7.39, 27.24], [0.13, 3.72, 50.48], [2.12, 8.3, 49.56], [-2.19, 8.37, 49.53], [-0.16, 9.6, 50.03], [-2.08, 6.48, 48.03], [0.03, 4.89, 48.05], [0.04, 10.83, 47.93], [2.14, 6.44, 47.75], [0.12, 9.39, 45.92], [-2.03, 7.9, 45.79], [2.04, 7.89, 45.79], [-0.11, 3.58, 45.72], [1.95, 6.45, 43.83], [0.01, 10.76, 43.7], [-0.0, 5.01, 43.71], [-1.94, 6.47, 43.59], [0.11, 3.59, 41.72], [2.06, 7.88, 41.62], [-2.05, 7.89, 41.6], [-0.1, 9.33, 41.48], [-2.16, 6.45, 39.63], [0.01, 4.99, 39.5], [-0.0, 10.77, 39.51], [2.16, 6.47, 39.39], [0.11, 9.35, 37.52], [-2.04, 7.88, 37.42], [2.05, 7.89, 37.4], [-0.1, 3.57, 37.28], [1.95, 6.45, 35.43], [0.01, 10.76, 35.29], [-0.0, 5.01, 35.31], [-1.94, 6.47, 35.19], [0.1, 3.55, 33.34], [2.03, 7.84, 33.17], [-2.03, 7.89, 33.21], [-0.1, 9.36, 33.1], [-2.1, 6.42, 31.27], [-0.0, 4.86, 31.08], [-0.0, 10.82, 31.11], [2.1, 6.46, 30.9], [0.15, 9.54, 29.06], [-2.04, 8.13, 29.32], [2.17, 8.23, 29.22], [-0.04, 3.71, 28.76]], "relaxed_positions_A": [[2.05, 4.31, 7.12], [-2.05, 7.2, 7.5], [-0.0, 2.89, 7.99], [2.06, 5.61, 8.57], [-0.0, 5.57, 8.74], [2.05, 3.89, 9.65], [-2.05, 6.73, 10.2], [0.0, 2.66, 11.03], [-2.05, 8.46, 11.17], [0.0, 5.75, 12.0], [2.05, 4.2, 12.36], [-2.05, 7.28, 12.72], [0.0, 4.4, 14.25], [0.0, 7.08, 14.61], [-2.05, 8.63, 14.97], [0.0, 5.57, 15.8], [2.05, 5.54, 15.92], [0.0, 3.82, 16.73], [0.0, 0.94, 17.36], [-2.05, 8.42, 18.17], [0.0, 2.69, 18.29], [2.05, 5.75, 19.12], [0.0, 4.2, 19.48], [0.0, 7.28, 19.85], [2.05, 4.4, 21.37], [-2.05, 7.08, 21.74], [0.0, 2.88, 22.08], [2.08, 5.57, 22.94], [-0.0, 5.6, 23.11], [1.99, 3.8, 23.84], [-2.16, 6.73, 24.51], [-0.0, 8.33, 25.17], [-2.0, 8.49, 25.47], [-0.0, 0.2, 26.42], [2.16, 4.35, 26.47], [-1.88, 7.29, 27.06], [-2.05, 4.31, 7.12], [2.05, 7.2, 7.5], [-0.0, 8.66, 7.99], [-2.05, 5.61, 8.57], [-0.0, 11.34, 8.74], [-2.05, 3.89, 9.65], [2.05, 6.73, 10.2], [0.0, 8.43, 11.03], [2.06, 8.46, 11.17], [0.0, 11.52, 12.0], [-2.05, 4.2, 12.36], [2.05, 7.28, 12.72], [0.0, 10.16, 14.25], [0.0, 1.32, 14.61], [2.05, 8.63, 14.97], [0.0, 11.33, 15.8], [-2.05, 5.54, 15.92], [0.0, 9.58, 16.73], [0.0, 6.7, 17.36], [2.05, 8.42, 18.17], [0.0, 8.45, 18.29], [-2.05, 5.75, 19.12], [0.0, 9.96, 19.48], [0.0, 1.51, 19.85], [-2.05, 4.4, 21.37], [2.05, 7.08, 21.74], [-0.0, 8.63, 22.1], [-2.09, 5.57, 22.93], [-0.0, 11.27, 23.02], [-1.99, 3.77, 23.8], [2.15, 6.71, 24.55], [-0.0, 2.73, 25.45], [1.99, 8.48, 25.46], [-0.01, 5.66, 26.0], [-2.18, 4.38, 26.35], [1.87, 7.35, 27.12], [0.14, 3.7, 50.52], [2.13, 8.28, 49.61], [-2.17, 8.35, 49.57], [-0.15, 9.58, 50.08], [-2.07, 6.46, 48.07], [0.04, 4.87, 48.09], [0.06, 10.81, 47.98], [2.15, 6.42, 47.79], [0.13, 9.37, 45.97], [-2.01, 7.88, 45.83], [2.05, 7.87, 45.84], [-0.09, 3.56, 45.77], [1.96, 6.43, 43.88], [0.02, 10.74, 43.74], [0.01, 4.99, 43.76], [-1.93, 6.45, 43.64], [0.12, 3.57, 41.77], [2.08, 7.86, 41.66], [-2.04, 7.87, 41.65], [-0.09, 9.31, 41.53], [-2.15, 6.43, 39.67], [0.02, 4.97, 39.54], [0.01, 10.75, 39.56], [2.18, 6.45, 39.44], [0.12, 9.34, 37.57], [-2.03, 7.86, 37.46], [2.07, 7.87, 37.45], [-0.09, 3.55, 37.33], [1.96, 6.43, 35.47], [0.02, 10.74, 35.34], [0.01, 4.99, 35.35], [-1.93, 6.45, 35.23], [0.12, 3.54, 33.38], [2.04, 7.84, 33.24], [-2.03, 7.87, 33.26], [-0.1, 9.35, 33.13], [-2.11, 6.41, 31.31], [-0.0, 4.83, 31.1], [-0.01, 10.81, 31.16], [2.1, 6.45, 30.96], [0.18, 9.55, 29.1], [-2.02, 8.13, 29.34], [2.2, 8.27, 29.37], [-0.04, 3.69, 28.74]], "largest_force_eV_per_A": 0.079}, "run_times": ["structure search with the learned potential PET-MAD and D3 (116 atoms): 209 s on 16 vCPUs (Intel Xeon).", "r²SCAN+rVV10 potentials and edges of a bulk crystal in our DFT code, 2 runs (8 to 12 atoms): 6 to 8 s each on 16 vCPUs (AMD EPYC).", "HSE06 band edges of a bulk crystal in our DFT code, 2 runs (8 to 12 atoms): 13 to 21 s each on 16 vCPUs (AMD EPYC).", "r²SCAN+rVV10 relaxation of a slab in our DFT code, 3 runs (44 to 116 atoms): 165 to 1,111 s each on 16 vCPUs (Intel Xeon).", "r²SCAN+rVV10 single point of a slab in our DFT code, 3 runs (44 to 116 atoms): 54 to 325 s each on 16 vCPUs (Intel Xeon)."]}